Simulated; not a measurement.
{"material": "Pnma GdAlO₃(100) on Pnma Na₂S₅(011)", "family": "junctions of semiconductors and insulators", "design": {"substrate": "Na2S5", "film": "GdAlO3", "fit": 1}, "method": "One abrupt interface between two stoichiometric slabs in vacuum, at 0 K, with the film strained to the substrate. Indices are on the axes of each space group's standard setting. Each crystal was relaxed beforehand in r²SCAN+rVV10 in VASP. The learned potential PET-MAD ranked its faces and endings, and with D3 chose the arrangement, and but for magnetic metals and some other magnets set the film's thinning and inner displacements and each slab's far face, which DFT holds as they are. r²SCAN+rVV10 in our DFT code (PAW, 480 eV, dipole correction) relaxed up to 6 Å on each side of the interface, and the same atoms of each slab alone, for up to three pairs of endings. The values are those of the pair with the highest work of separation less the cost of its two cuts, which is the potential's less what the bare slabs gain in DFT. Band edges are those of the unstrained bulk crystals in HSE06, plus any spin–orbit shift from r²SCAN in VASP, lined up by the atoms' potentials in each slab's middle, and followed to the interface along any field there.", "check_against_measurements": {"summary": "The valence offsets were compared with published measurements on 103 pairs, whatever face was measured, and the conduction offsets on 40, many of them derived from measured gaps. They were 0.91 and 0.93 eV off (root mean square). Half of the valence offsets were within 0.38 eV, but 19 missed by over 1 eV, and the worst by 3.9 eV. Sorted afterwards, those with a face that is said to be made neutral by a partly filled plane, or with a warning of a field, did no better than predicting no change, and those with a gap of over 6 eV were about 1.2 eV off. The work and the dipole are unchecked. About a fifth of the library was added after this comparison: most of its magnets, ordered alloys and semimetals, every crystal of over 24 atoms, and those with Pr, Nd or a noble gas.", "properties": {"valence offset": {"bar": "missed, with a mean error in a change of 0.92 eV, against a bar of 0.35 and 1.76 for predicting no change", "least_change_taken_as_resolved": "0.95 eV"}, "conduction offset": {"bar": "missed, with a mean error in a change of 0.70 eV, against a bar of 0.35 and 1.42 for predicting no change", "least_change_taken_as_resolved": "0.95 eV"}}}, "known_limit": "Where our DFT code holds a lanthanide's 4f shell in the core, it uses pslibrary's PAW files with an added f projector. That projector was set by agreement with VASP, so a repeat in VASP isn't wholly independent.", "warnings": ["The 4f electrons of Gd are held in the core, as for a trivalent atom, by pslibrary's PAW files with an added f projector that was set by agreement with VASP.", "Only those faces of Na₂S₅ that have small cells were tried, so it may have one of lower energy.", "Nothing tests how far the two crystals would react in time, or whether this interface could be grown. Other faces, endings or oxygen contents can give very different values."], "caution": "Some of these results are doubtful; see the notes after them.", "substrate": {"formula": "Na2S5", "space_group": "Pnma", "lattice_lengths_A": [7.573, 14.385, 5.74], "face": "(011)", "cells_in_the_ending": 1, "outer_planes_before_relaxing": "NaS₄, S₄ at 1.5 Å, Na₂S₂ at 2.5 Å, Na₄ at 2.9 Å (the cut goes through a plane of Na₂S₈, and leaves it partly filled, with NaS₄)", "on_the_relaxed_bare_face": "each element's outermost atom lies at a depth of 0.0 Å for S and 0.7 Å for Na", "hse06_gap_eV": 2.78, "r2scan_rvv10_gap_without_spin_orbit_coupling_eV": 1.96, "spin_orbit_coupling_included": false, "bare_ionisation_energy_eV": 5.29, "bare_electron_affinity_eV": 2.51}, "film": {"formula": "GdAlO3", "space_group": "Pnma", "lattice_lengths_A": [5.278, 7.403, 5.214], "face": "(100)", "cells_in_the_ending": 1, "outer_planes_before_relaxing": "O₂, GdAl₂O₂ at 1.1 Å, Gd at 1.3 Å, O₂ at 2.3 Å", "on_the_relaxed_bare_face": "each element's outermost atom lies at a depth of 0.0 Å for O, 0.7 Å for Gd and 1.0 Å for Al", "note": "The lattice lengths are the unstrained crystal's, and the bare levels the strained film's.", "hse06_gap_eV": 6.84, "r2scan_rvv10_gap_without_spin_orbit_coupling_eV": 5.81, "spin_orbit_coupling_included": true, "bare_ionisation_energy_eV": 7.74, "bare_electron_affinity_eV": 0.9}, "fit": "3 cells of GdAlO₃(100) on 1 of Na₂S₅(011), with [010] along [100], in 117.3 Å² and 322 atoms; the film is strained by +2.3% and −1.0% in the plane and +0.0% along its normal", "values": {"valence_offset_eV": -1.47, "conduction_offset_eV": 2.58, "work_of_separation_J_per_m2": 0.41, "shortest_distance_across_A": 2.34, "interface_dipole_eV": 0.97, "alignment": "straddling (type I), with the lower conduction edge in Na₂S₅ and the higher valence edge in Na₂S₅"}, "standard_errors": {}, "definitions": {"valence_offset_eV": "The film's valence edge less the substrate's.", "conduction_offset_eV": "The film's conduction edge less the substrate's.", "work_of_separation_J_per_m2": "The energy to part the interface into two relaxed slabs, with the film still strained.", "shortest_distance_across_A": "The shortest distance between an atom of the substrate and one of the film.", "interface_dipole_eV": "How far joining raises the film's levels against the substrate's, from where a common vacuum level puts them."}, "search": ["the learned potential PET-MAD, with D3's dispersion, relaxed 32 placings, and has a work of separation of 0.46 J/m² for this one", "Na₂S₅ ends, before relaxing and in one cell of its face, in NaS₄, S₄ at 1.5 Å, Na₂S₂ at 2.5 Å, Na₄ at 2.9 Å (the cut goes through a plane of Na₂S₈, and leaves it partly filled, with NaS₄)", "GdAlO₃ ends, before relaxing and in one cell of its face, in O₂, GdAl₂O₂ at 1.1 Å, Gd at 1.3 Å, O₂ at 2.3 Å", "the potential has no spin, and was given Y in place of Gd"], "other_endings": [], "bonding": "shortest distance across 2.34 Å (O–Na, the film's atom first); contacts within 1.17 times their covalent radii and 0.7 Å of both atoms' shortest: O–Na 2.6 per nm² at 2.34–2.43 Å, Gd–S 3.4 per nm² at 2.81–3.48 Å", "structure": {"cell_A": [[7.573, 0.0, 0.0], [0.0, 15.488, 0.0], [0.0, 0.0, 56.0]], "symbols": "S S Na S S S S S S S S Na Na Na Na Na Na S S S S S S S S S S Na Na S S S S S S S S S S Na Na Na Na Na Na S S S S S S S S S S Na Na S S S S S S S S S S Na Na Na Na Na Na S S S S S S S S S S Na Na S S S S S S S S S S Na Na Na Na Na Na S S S S S S S S Na S S O O Gd O Al Al O Gd O O O O Gd O Al Al O Gd O O O O Gd O Al Al O Gd O O O O Gd O Al Al O Gd O O O O Gd O Al Al O Gd O O O O Gd O Al Al O Gd O O O O Gd O Al Al O Gd O O O O Gd O Al Al O Gd O O O O Gd O Al Al O Gd O O O O Gd O Al Al O Gd O O O O Gd O Al Al O Gd O O O O Gd O Al Al O Gd O O O O Gd O Al Al O Gd O O O O Gd O Al Al O Gd O O O O Gd O Al Al O Gd O O O O Gd O Al Al O Gd O O O O Gd O Al Al O Gd O O O O Gd O Al Al O Gd O O O O Gd O Al Al O Gd O O O O Gd O Al Al O Gd O O O O Gd O Al Al O Gd O O", "substrate_atoms": 112, "positions_from_the_learned_potential_A": [[5.11, 3.13, 7.61], [6.46, 11.02, 7.45], [7.29, 7.17, 8.28], [7.16, 12.92, 7.7], [4.28, 5.03, 7.75], [4.23, 1.88, 8.97], [7.28, 9.83, 8.97], [6.08, 13.82, 9.18], [5.2, 5.99, 9.35], [2.26, 14.19, 10.14], [1.57, 6.33, 10.09], [7.1, 4.09, 10.31], [4.17, 12.02, 10.13], [3.79, 8.11, 10.56], [7.52, 0.33, 10.48], [0.38, 12.16, 10.59], [3.39, 4.19, 10.62], [5.28, 2.03, 10.75], [6.04, 9.83, 10.62], [1.5, 2.4, 11.67], [2.23, 10.21, 11.59], [3.45, 14.32, 11.79], [0.34, 6.54, 11.75], [4.85, 5.18, 12.97], [6.5, 12.93, 12.97], [0.32, 3.41, 13.03], [3.45, 11.14, 12.96], [7.56, 9.17, 13.07], [3.78, 1.38, 13.1], [7.26, 14.85, 13.21], [4.1, 7.1, 13.22], [2.7, 13.05, 13.27], [1.1, 5.32, 13.24], [4.1, 3.97, 14.47], [7.26, 11.71, 14.47], [6.03, 0.35, 14.54], [5.33, 8.1, 14.54], [2.25, 0.71, 15.44], [1.54, 8.46, 15.44], [7.18, 6.2, 15.54], [4.18, 13.95, 15.54], [3.79, 10.17, 15.78], [0.0, 2.43, 15.78], [0.39, 14.14, 16.02], [3.39, 6.39, 16.02], [5.33, 4.14, 16.12], [6.03, 11.89, 16.12], [1.54, 4.5, 17.02], [2.25, 12.24, 17.02], [3.48, 0.88, 17.09], [0.31, 8.63, 17.09], [4.87, 7.31, 18.31], [6.49, 15.05, 18.31], [0.31, 5.51, 18.33], [3.48, 13.25, 18.33], [0.0, 11.23, 18.44], [3.79, 3.49, 18.44], [7.26, 1.47, 18.56], [4.1, 9.22, 18.56], [2.71, 15.16, 18.57], [1.08, 7.41, 18.57], [4.1, 6.1, 19.8], [7.26, 13.84, 19.8], [6.03, 2.48, 19.87], [5.33, 10.22, 19.87], [2.25, 2.84, 20.77], [1.54, 10.58, 20.77], [7.18, 8.33, 20.87], [4.18, 0.59, 20.87], [3.79, 12.3, 21.11], [0.0, 4.55, 21.11], [0.39, 0.78, 21.35], [3.39, 8.52, 21.35], [5.33, 6.27, 21.45], [6.03, 14.01, 21.45], [1.54, 6.63, 22.35], [2.25, 14.37, 22.35], [3.48, 3.01, 22.42], [0.31, 10.76, 22.42], [4.95, 9.36, 23.86], [6.36, 1.63, 23.61], [0.32, 7.63, 23.66], [3.43, 15.37, 23.7], [7.55, 13.35, 23.72], [3.81, 5.67, 23.77], [7.13, 3.52, 23.92], [4.24, 11.29, 23.99], [2.67, 1.8, 23.92], [1.11, 9.53, 23.9], [4.26, 8.25, 25.48], [7.0, 0.38, 25.15], [5.88, 4.48, 25.28], [5.4, 12.31, 25.35], [2.14, 4.78, 25.87], [1.76, 12.44, 25.66], [7.32, 10.55, 26.2], [3.99, 2.7, 26.41], [3.68, 14.36, 26.36], [7.52, 6.49, 26.2], [0.16, 2.63, 26.69], [3.78, 10.72, 27.17], [5.64, 8.39, 27.03], [5.78, 0.58, 26.79], [2.08, 9.09, 28.83], [1.88, 1.06, 28.34], [2.23, 5.68, 27.72], [1.02, 13.52, 27.26], [0.92, 10.76, 28.79], [2.71, 2.72, 29.19], [4.8, 6.87, 29.37], [1.28, 4.25, 28.89], [2.0, 12.65, 28.84], [6.9, 14.33, 48.55], [2.89, 14.33, 48.55], [4.9, 15.12, 47.87], [1.11, 1.95, 47.77], [2.9, 2.49, 47.54], [6.89, 2.49, 47.54], [4.9, 12.94, 47.57], [1.11, 15.22, 47.51], [6.48, 0.88, 46.62], [3.31, 0.87, 46.62], [7.12, 13.75, 46.01], [2.67, 13.75, 46.01], [4.9, 2.26, 45.28], [1.11, 0.23, 45.13], [2.98, 15.29, 45.03], [6.81, 15.29, 45.03], [4.9, 14.87, 44.96], [1.11, 12.76, 44.73], [6.46, 1.3, 43.91], [3.34, 1.29, 43.92], [7.12, 14.22, 43.46], [2.66, 14.23, 43.46], [4.89, 15.36, 42.61], [1.13, 1.94, 42.48], [3.0, 2.38, 42.39], [6.79, 2.38, 42.39], [4.87, 13.14, 42.3], [1.11, 15.21, 42.16], [6.45, 0.91, 41.26], [3.36, 0.88, 41.25], [7.15, 13.79, 40.88], [2.66, 13.81, 40.88], [4.9, 2.3, 39.98], [1.09, 0.24, 39.84], [3.0, 15.29, 39.75], [6.79, 15.29, 39.75], [4.92, 14.85, 39.66], [1.11, 12.78, 39.52], [6.43, 1.3, 38.62], [3.34, 1.27, 38.62], [7.12, 14.18, 38.24], [2.64, 14.2, 38.24], [4.89, 15.36, 37.34], [1.13, 1.94, 37.2], [3.0, 2.38, 37.11], [6.79, 2.38, 37.11], [4.87, 13.14, 37.02], [1.11, 15.21, 36.88], [6.45, 0.87, 36.04], [3.34, 0.86, 36.04], [7.1, 13.78, 35.58], [2.67, 13.79, 35.58], [4.89, 2.29, 34.77], [1.1, 0.21, 34.62], [2.99, 15.29, 34.45], [6.8, 15.29, 34.46], [4.89, 14.88, 34.36], [1.1, 12.81, 34.21], [6.48, 1.35, 33.51], [3.29, 1.39, 33.52], [7.13, 14.25, 32.84], [2.63, 14.23, 32.87], [4.95, 15.35, 32.02], [1.12, 2.04, 31.94], [3.09, 2.25, 31.92], [6.72, 2.25, 31.95], [4.89, 13.15, 31.81], [1.13, 15.42, 31.32], [6.66, 0.78, 30.91], [3.21, 0.69, 31.01], [6.9, 9.17, 48.55], [2.89, 9.16, 48.55], [4.9, 9.95, 47.87], [1.11, 12.28, 47.77], [2.9, 12.82, 47.54], [6.89, 12.82, 47.54], [4.9, 7.78, 47.57], [1.11, 10.05, 47.51], [6.48, 11.2, 46.62], [3.31, 11.2, 46.62], [7.12, 8.59, 46.01], [2.67, 8.58, 46.01], [4.9, 12.58, 45.28], [1.11, 10.56, 45.13], [2.98, 10.13, 45.03], [6.81, 10.13, 45.03], [4.9, 9.71, 44.96], [1.11, 7.6, 44.73], [6.46, 11.62, 43.91], [3.34, 11.62, 43.92], [7.12, 9.06, 43.46], [2.66, 9.06, 43.46], [4.89, 10.2, 42.61], [1.13, 12.27, 42.48], [3.0, 12.7, 42.39], [6.79, 12.7, 42.39], [4.87, 7.98, 42.3], [1.11, 10.05, 42.16], [6.45, 11.23, 41.26], [3.36, 11.21, 41.25], [7.15, 8.63, 40.88], [2.66, 8.65, 40.88], [4.9, 12.63, 39.98], [1.09, 10.56, 39.84], [3.0, 10.12, 39.75], [6.79, 10.12, 39.75], [4.92, 9.69, 39.66], [1.11, 7.62, 39.52], [6.43, 11.62, 38.62], [3.34, 11.6, 38.62], [7.12, 9.02, 38.24], [2.64, 9.04, 38.24], [4.89, 10.2, 37.34], [1.13, 12.27, 37.2], [3.0, 12.7, 37.11], [6.79, 12.7, 37.11], [4.87, 7.98, 37.02], [1.11, 10.05, 36.88], [6.45, 11.17, 36.05], [3.34, 11.17, 36.04], [7.1, 8.61, 35.57], [2.68, 8.61, 35.57], [4.88, 12.67, 34.78], [1.1, 10.51, 34.59], [3.01, 10.13, 34.47], [6.77, 10.12, 34.47], [4.89, 9.69, 34.35], [1.1, 7.7, 34.19], [6.47, 11.69, 33.54], [3.31, 11.68, 33.52], [7.11, 9.05, 32.86], [2.67, 9.06, 32.84], [4.86, 10.26, 31.99], [1.08, 12.4, 31.97], [3.08, 12.64, 32.0], [6.7, 12.6, 32.0], [4.89, 8.05, 31.6], [1.11, 10.25, 31.45], [6.57, 11.12, 30.98], [3.16, 11.19, 30.95], [6.9, 4.0, 48.55], [2.89, 4.0, 48.55], [4.9, 4.79, 47.87], [1.11, 7.12, 47.77], [2.9, 7.65, 47.54], [6.89, 7.65, 47.54], [4.9, 2.61, 47.57], [1.11, 4.89, 47.51], [6.48, 6.04, 46.62], [3.31, 6.04, 46.62], [7.12, 3.42, 46.01], [2.67, 3.42, 46.01], [4.9, 7.42, 45.28], [1.11, 5.39, 45.13], [2.98, 4.97, 45.03], [6.81, 4.97, 45.03], [4.9, 4.54, 44.96], [1.11, 2.44, 44.73], [6.46, 6.46, 43.91], [3.34, 6.46, 43.92], [7.12, 3.9, 43.46], [2.66, 3.9, 43.46], [4.89, 5.04, 42.61], [1.13, 7.11, 42.48], [3.0, 7.54, 42.39], [6.79, 7.54, 42.39], [4.87, 2.82, 42.3], [1.11, 4.88, 42.16], [6.45, 6.07, 41.26], [3.36, 6.04, 41.25], [7.15, 3.46, 40.88], [2.66, 3.49, 40.88], [4.9, 7.46, 39.98], [1.09, 5.4, 39.84], [3.0, 4.96, 39.75], [6.79, 4.96, 39.75], [4.92, 4.53, 39.66], [1.11, 2.46, 39.52], [6.43, 6.46, 38.62], [3.34, 6.43, 38.62], [7.12, 3.85, 38.24], [2.64, 3.88, 38.24], [4.89, 5.04, 37.34], [1.13, 7.11, 37.2], [3.0, 7.54, 37.11], [6.79, 7.54, 37.11], [4.87, 2.82, 37.02], [1.11, 4.88, 36.88], [6.45, 6.02, 36.03], [3.35, 6.02, 36.03], [7.13, 3.47, 35.57], [2.65, 3.48, 35.57], [4.89, 7.49, 34.79], [1.1, 5.41, 34.54], [3.0, 4.97, 34.46], [6.79, 4.96, 34.47], [4.9, 4.51, 34.37], [1.13, 2.45, 34.2], [6.41, 6.49, 33.46], [3.36, 6.51, 33.46], [7.12, 3.91, 32.81], [2.69, 3.92, 32.81], [4.89, 4.98, 32.07], [1.09, 7.25, 31.94], [3.11, 7.48, 31.94], [6.66, 7.46, 31.96], [4.91, 2.79, 31.76], [1.12, 5.12, 31.56], [6.56, 6.01, 30.85], [3.22, 6.01, 30.87]], "relaxed_positions_A": [[5.11, 3.13, 7.61], [6.46, 11.02, 7.45], [7.29, 7.17, 8.28], [7.16, 12.92, 7.7], [4.28, 5.03, 7.75], [4.23, 1.88, 8.97], [7.28, 9.83, 8.97], [6.08, 13.82, 9.18], [5.2, 5.99, 9.35], [2.26, 14.19, 10.14], [1.57, 6.33, 10.09], [7.1, 4.09, 10.31], [4.17, 12.02, 10.13], [3.79, 8.11, 10.56], [7.52, 0.33, 10.48], [0.38, 12.16, 10.59], [3.39, 4.19, 10.62], [5.28, 2.03, 10.75], [6.04, 9.83, 10.62], [1.5, 2.4, 11.67], [2.23, 10.21, 11.59], [3.45, 14.32, 11.79], [0.34, 6.54, 11.75], [4.85, 5.18, 12.97], [6.5, 12.93, 12.97], [0.32, 3.41, 13.03], [3.45, 11.14, 12.96], [7.56, 9.17, 13.07], [3.78, 1.38, 13.1], [7.26, 14.85, 13.21], [4.1, 7.1, 13.22], [2.7, 13.05, 13.27], [1.1, 5.32, 13.24], [4.1, 3.97, 14.47], [7.26, 11.71, 14.47], [6.03, 0.35, 14.54], [5.33, 8.1, 14.54], [2.25, 0.71, 15.44], [1.54, 8.46, 15.44], [7.18, 6.2, 15.54], [4.18, 13.95, 15.54], [3.79, 10.17, 15.78], [0.0, 2.43, 15.78], [0.39, 14.14, 16.02], [3.39, 6.39, 16.02], [5.33, 4.14, 16.12], [6.03, 11.89, 16.12], [1.54, 4.5, 17.02], [2.25, 12.24, 17.02], [3.48, 0.88, 17.09], [0.31, 8.63, 17.09], [4.87, 7.31, 18.31], [6.49, 15.05, 18.31], [0.31, 5.51, 18.33], [3.48, 13.25, 18.33], [0.0, 11.23, 18.44], [3.79, 3.49, 18.44], [7.26, 1.47, 18.56], [4.1, 9.22, 18.56], [2.71, 15.16, 18.57], [1.08, 7.41, 18.57], [4.1, 6.1, 19.8], [7.26, 13.84, 19.8], [6.03, 2.48, 19.87], [5.33, 10.22, 19.87], [2.25, 2.84, 20.77], [1.54, 10.58, 20.77], [7.18, 8.33, 20.87], [4.18, 0.59, 20.87], [3.79, 12.3, 21.11], [0.0, 4.55, 21.11], [0.39, 0.78, 21.35], [3.39, 8.52, 21.35], [5.33, 6.27, 21.45], [6.03, 14.01, 21.45], [1.54, 6.63, 22.35], [2.25, 14.37, 22.35], [3.48, 3.01, 22.42], [0.31, 10.76, 22.42], [4.93, 9.39, 23.87], [6.38, 1.63, 23.6], [0.32, 7.64, 23.65], [3.42, 15.37, 23.71], [7.53, 13.39, 23.74], [3.8, 5.7, 23.79], [7.15, 3.52, 23.93], [4.2, 11.31, 23.99], [2.66, 1.8, 23.91], [1.1, 9.54, 23.91], [4.22, 8.31, 25.51], [7.06, 0.42, 25.15], [5.87, 4.48, 25.24], [5.36, 12.37, 25.33], [2.11, 4.82, 25.85], [1.75, 12.5, 25.66], [7.32, 10.63, 26.2], [3.95, 2.67, 26.39], [3.62, 14.43, 26.48], [7.49, 6.51, 26.23], [0.18, 2.66, 26.74], [3.73, 10.74, 27.25], [5.65, 8.45, 27.02], [5.81, 0.6, 26.77], [2.09, 8.95, 28.98], [1.99, 1.06, 28.2], [2.22, 5.69, 27.72], [0.99, 13.43, 27.34], [1.03, 10.66, 28.71], [2.8, 2.72, 29.1], [4.83, 6.94, 29.43], [1.33, 4.23, 28.88], [2.12, 12.6, 28.85], [6.9, 14.34, 48.58], [2.89, 14.34, 48.58], [4.9, 15.13, 47.9], [1.11, 1.96, 47.8], [2.9, 2.5, 47.57], [6.89, 2.5, 47.57], [4.9, 12.95, 47.6], [1.11, 15.23, 47.54], [6.49, 0.88, 46.65], [3.31, 0.88, 46.65], [7.12, 13.76, 46.03], [2.68, 13.76, 46.03], [4.9, 2.27, 45.31], [1.11, 0.24, 45.15], [2.98, 15.3, 45.06], [6.81, 15.3, 45.05], [4.9, 14.88, 44.98], [1.11, 12.77, 44.76], [6.46, 1.31, 43.94], [3.34, 1.3, 43.94], [7.12, 14.23, 43.49], [2.66, 14.24, 43.49], [4.89, 15.37, 42.64], [1.13, 1.95, 42.51], [3.0, 2.39, 42.42], [6.79, 2.39, 42.42], [4.87, 13.15, 42.32], [1.11, 15.22, 42.19], [6.45, 0.92, 41.29], [3.36, 0.89, 41.28], [7.15, 13.8, 40.91], [2.67, 13.82, 40.91], [4.9, 2.31, 40.0], [1.09, 0.25, 39.87], [3.0, 15.3, 39.78], [6.79, 15.3, 39.78], [4.92, 14.86, 39.69], [1.11, 12.79, 39.55], [6.43, 1.3, 38.64], [3.34, 1.28, 38.65], [7.12, 14.19, 38.27], [2.64, 14.21, 38.27], [4.89, 15.37, 37.37], [1.13, 1.95, 37.23], [3.0, 2.39, 37.14], [6.79, 2.39, 37.14], [4.87, 13.15, 37.05], [1.11, 15.22, 36.91], [6.48, 0.9, 36.05], [3.32, 0.9, 36.04], [7.09, 13.8, 35.61], [2.69, 13.81, 35.6], [4.89, 2.31, 34.78], [1.11, 0.19, 34.59], [3.0, 15.3, 34.48], [6.8, 15.3, 34.48], [4.9, 14.93, 34.4], [1.1, 12.81, 34.24], [6.51, 1.34, 33.49], [3.28, 1.36, 33.5], [7.11, 14.23, 32.88], [2.68, 14.22, 32.9], [4.94, 15.36, 32.04], [1.12, 2.09, 31.9], [3.08, 2.24, 31.92], [6.73, 2.24, 31.95], [4.9, 13.12, 31.82], [1.12, 15.37, 31.35], [6.68, 0.78, 30.9], [3.17, 0.7, 30.98], [6.9, 9.18, 48.58], [2.89, 9.17, 48.58], [4.9, 9.96, 47.9], [1.11, 12.29, 47.8], [2.9, 12.83, 47.57], [6.89, 12.83, 47.57], [4.9, 7.78, 47.6], [1.11, 10.06, 47.54], [6.49, 11.21, 46.65], [3.31, 11.21, 46.65], [7.12, 8.59, 46.03], [2.68, 8.59, 46.03], [4.9, 12.59, 45.31], [1.11, 10.56, 45.15], [2.98, 10.14, 45.06], [6.81, 10.14, 45.05], [4.9, 9.72, 44.98], [1.11, 7.61, 44.76], [6.46, 11.63, 43.94], [3.34, 11.63, 43.94], [7.12, 9.07, 43.49], [2.66, 9.07, 43.49], [4.89, 10.21, 42.64], [1.13, 12.28, 42.51], [3.0, 12.71, 42.42], [6.79, 12.71, 42.42], [4.87, 7.99, 42.32], [1.11, 10.06, 42.19], [6.45, 11.24, 41.29], [3.36, 11.22, 41.28], [7.15, 8.64, 40.91], [2.67, 8.66, 40.91], [4.9, 12.64, 40.0], [1.09, 10.57, 39.87], [3.0, 10.13, 39.78], [6.79, 10.13, 39.78], [4.92, 9.7, 39.69], [1.11, 7.63, 39.55], [6.43, 11.63, 38.64], [3.34, 11.61, 38.65], [7.12, 9.02, 38.27], [2.64, 9.05, 38.27], [4.89, 10.21, 37.37], [1.13, 12.28, 37.23], [3.0, 12.71, 37.14], [6.79, 12.71, 37.14], [4.87, 7.99, 37.05], [1.11, 10.06, 36.91], [6.48, 11.21, 36.05], [3.31, 11.21, 36.04], [7.08, 8.63, 35.6], [2.7, 8.64, 35.59], [4.89, 12.68, 34.78], [1.1, 10.49, 34.55], [3.01, 10.14, 34.49], [6.77, 10.14, 34.49], [4.89, 9.74, 34.39], [1.1, 7.68, 34.23], [6.5, 11.67, 33.52], [3.29, 11.66, 33.49], [7.06, 9.05, 32.88], [2.72, 9.06, 32.87], [4.88, 10.27, 32.01], [1.09, 12.48, 31.92], [3.08, 12.65, 32.0], [6.71, 12.61, 32.0], [4.89, 8.03, 31.61], [1.11, 10.25, 31.48], [6.62, 11.15, 30.95], [3.15, 11.23, 30.9], [6.9, 4.01, 48.58], [2.89, 4.01, 48.58], [4.9, 4.8, 47.9], [1.11, 7.13, 47.8], [2.9, 7.66, 47.57], [6.89, 7.66, 47.57], [4.9, 2.62, 47.6], [1.11, 4.9, 47.54], [6.49, 6.05, 46.65], [3.31, 6.05, 46.65], [7.12, 3.43, 46.03], [2.68, 3.43, 46.03], [4.9, 7.43, 45.31], [1.11, 5.4, 45.15], [2.98, 4.98, 45.06], [6.81, 4.98, 45.05], [4.9, 4.55, 44.98], [1.11, 2.45, 44.76], [6.46, 6.47, 43.94], [3.34, 6.47, 43.94], [7.12, 3.91, 43.49], [2.66, 3.91, 43.49], [4.89, 5.05, 42.64], [1.13, 7.12, 42.51], [3.0, 7.55, 42.42], [6.79, 7.55, 42.42], [4.87, 2.83, 42.32], [1.11, 4.89, 42.19], [6.45, 6.08, 41.29], [3.36, 6.05, 41.28], [7.15, 3.47, 40.91], [2.67, 3.5, 40.91], [4.9, 7.47, 40.0], [1.09, 5.41, 39.87], [3.0, 4.97, 39.78], [6.79, 4.97, 39.78], [4.92, 4.53, 39.69], [1.11, 2.47, 39.55], [6.43, 6.47, 38.64], [3.34, 6.44, 38.65], [7.12, 3.86, 38.27], [2.64, 3.89, 38.27], [4.89, 5.05, 37.37], [1.13, 7.12, 37.23], [3.0, 7.55, 37.14], [6.79, 7.55, 37.14], [4.87, 2.83, 37.05], [1.11, 4.89, 36.91], [6.48, 6.06, 36.03], [3.32, 6.06, 36.02], [7.11, 3.49, 35.59], [2.67, 3.5, 35.59], [4.89, 7.51, 34.79], [1.1, 5.37, 34.49], [3.01, 4.97, 34.48], [6.78, 4.97, 34.48], [4.89, 4.56, 34.4], [1.12, 2.45, 34.22], [6.44, 6.47, 33.44], [3.33, 6.49, 33.44], [7.08, 3.89, 32.82], [2.73, 3.9, 32.82], [4.89, 4.98, 32.07], [1.09, 7.31, 31.92], [3.09, 7.49, 31.94], [6.68, 7.46, 31.95], [4.91, 2.75, 31.75], [1.12, 5.14, 31.6], [6.58, 6.03, 30.83], [3.2, 6.04, 30.85]], "largest_force_eV_per_A": 0.066}, "notes_on_the_results": {"warnings": ["Na₂S₅'s bare levels, and so the dipole, are those of its partly filled plane, and may be far from a real surface's. So may the line-up, where the crystals hardly bond.", "In the slab of GdAlO₃, the elements' potentials have shifted from the bulk's by amounts that differ by 0.30 eV, and their mean places its edges.", "The joined cell has rearranged, moving an atom of S in Na₂S₅ by 1.5 Å, and another search could end elsewhere."]}, "run_times": ["structure search with the learned potential PET-MAD and D3 (322 atoms): 1,284 s on 16 vCPUs (AMD EPYC).", "r²SCAN+rVV10 potentials and edges of a bulk crystal in our DFT code (28 atoms): 12 s on 16 vCPUs (AMD EPYC).", "HSE06 band edges of a bulk crystal in our DFT code (28 atoms): 9 s on 60 vCPUs (AMD EPYC).", "r²SCAN+rVV10 potentials and edges of a bulk crystal in our DFT code (20 atoms): 5 s on 16 vCPUs (AMD EPYC).", "HSE06 band edges of a bulk crystal in our DFT code (20 atoms): 28 s on 16 vCPUs (AMD EPYC).", "r²SCAN+rVV10 relaxation of a slab in our DFT code, 4 runs (210 to 322 atoms): 849 to 12,462 s each on 16 vCPUs (Intel Xeon).", "r²SCAN+rVV10 single point of a slab in our DFT code (322 atoms): 1,316 s on 60 vCPUs (Intel Xeon).", "r²SCAN+rVV10 relaxation of a slab in our DFT code (112 atoms): 138 s on 16 vCPUs (Intel Xeon).", "r²SCAN+rVV10 single point of a slab in our DFT code (112 atoms): 130 s on 16 vCPUs (Intel Xeon).", "r²SCAN+rVV10 single point of a slab in our DFT code (210 atoms): 832 s on 16 vCPUs (Intel Xeon)."]}